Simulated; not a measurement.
{"material": "R-3 CaPtF₆(01-12) on Cmcm DyCl₃(021)", "family": "junctions of semiconductors and insulators", "design": {"substrate": "DyCl3", "film": "CaPtF6", "fit": 1}, "method": "One abrupt interface between two stoichiometric slabs in vacuum, at 0 K, with the film strained to the substrate. Indices are on the axes of each space group's standard setting. Each crystal was relaxed beforehand in r²SCAN+rVV10 in VASP. The learned potential PET-MAD ranked its faces and endings, and with D3 chose the arrangement, and but for magnetic metals and some other magnets set the film's thinning and inner displacements and each slab's far face, which DFT holds as they are. r²SCAN+rVV10 in our DFT code (PAW, 480 eV, dipole correction) relaxed up to 6 Å on each side of the interface, and the same atoms of each slab alone, for up to three pairs of endings. The values are those of the pair with the highest work of separation less the cost of its two cuts, which is the potential's less what the bare slabs gain in DFT. Band edges are those of the unstrained bulk crystals in HSE06, plus any spin–orbit shift from r²SCAN in VASP, lined up by the atoms' potentials in each slab's middle, and followed to the interface along any field there.", "check_against_measurements": {"summary": "The valence offsets were compared with published measurements on 103 pairs, whatever face was measured, and the conduction offsets on 40, many of them derived from measured gaps. They were 0.91 and 0.93 eV off (root mean square). Half of the valence offsets were within 0.38 eV, but 19 missed by over 1 eV, and the worst by 3.9 eV. Sorted afterwards, those with a face that is said to be made neutral by a partly filled plane, or with a warning of a field, did no better than predicting no change, and those with a gap of over 6 eV were about 1.2 eV off. The work and the dipole are unchecked. About a fifth of the library was added after this comparison: most of its magnets, ordered alloys and semimetals, every crystal of over 24 atoms, and those with Pr, Nd or a noble gas.", "properties": {"valence offset": {"bar": "missed, with a mean error in a change of 0.92 eV, against a bar of 0.35 and 1.76 for predicting no change", "least_change_taken_as_resolved": "0.95 eV"}, "conduction offset": {"bar": "missed, with a mean error in a change of 0.70 eV, against a bar of 0.35 and 1.42 for predicting no change", "least_change_taken_as_resolved": "0.95 eV"}}}, "known_limit": "Where our DFT code holds a lanthanide's 4f shell in the core, it uses pslibrary's PAW files with an added f projector. That projector was set by agreement with VASP, so a repeat in VASP isn't wholly independent. Our DFT code often warns that a k-mesh, which is shifted off Γ, lacks the crystal's symmetry. For 107 bulk crystals with that warning, the HSE06 gaps were within 0.1 eV of VASP's. Its effect on the slabs is untested.", "warnings": ["The 4f electrons of Dy are held in the core, as for a trivalent atom, by pslibrary's PAW files with an added f projector that was set by agreement with VASP.", "Nothing tests how far the two crystals would react in time, or whether this interface could be grown. Other faces, endings or oxygen contents can give very different values."], "caution": "Some of these results are doubtful; see the notes after them.", "substrate": {"formula": "DyCl3", "space_group": "Cmcm", "lattice_lengths_A": [3.777, 11.799, 8.463], "face": "(021)", "cells_in_the_ending": 1, "outer_planes_before_relaxing": "Cl, DyCl at 1.9 Å, Cl at 2.7 Å", "on_the_relaxed_bare_face": "each element's outermost atom lies at a depth of 0.0 Å for Cl and 1.7 Å for Dy", "hse06_gap_eV": 4.78, "r2scan_rvv10_gap_without_spin_orbit_coupling_eV": 3.98, "spin_orbit_coupling_included": true, "bare_ionisation_energy_eV": 8.44, "bare_electron_affinity_eV": 3.65}, "film": {"formula": "CaPtF6", "space_group": "R-3", "lattice_lengths_A": [5.068, 5.068, 14.946], "face": "(01-12)", "cells_in_the_ending": 1, "outer_planes_before_relaxing": "F, F₂ at 1.1 Å, CaPt at 1.7 Å, F₂ at 2.4 Å", "on_the_relaxed_bare_face": "each element's outermost atom lies at a depth of 0.0 Å for F, 1.3 Å for Pt and 1.4 Å for Ca", "note": "The lattice lengths are the unstrained crystal's, and the bare levels the strained film's.", "hse06_gap_eV": 4.65, "r2scan_rvv10_gap_without_spin_orbit_coupling_eV": 3.16, "spin_orbit_coupling_included": true, "bare_ionisation_energy_eV": 8.9, "bare_electron_affinity_eV": 4.25}, "fit": "4 cells of CaPtF₆(01-12) on 3 of DyCl₃(021), with [01-1-1] along [100], in 116.9 Å² and 256 atoms; the film is strained by +1.8% and −1.9% in the plane and +0.7% along its normal", "values": {"valence_offset_eV": -1.26, "conduction_offset_eV": -1.4, "work_of_separation_J_per_m2": 0.29, "shortest_distance_across_A": 2.24, "interface_dipole_eV": -0.81, "alignment": "staggered (type II), with the lower conduction edge in CaPtF₆ and the higher valence edge in DyCl₃"}, "standard_errors": {"work_of_separation_J_per_m2": 0.01, "valence_offset_eV": 0.04, "conduction_offset_eV": 0.04, "interface_dipole_eV": 0.1, "shortest_distance_across_A": 0.01}, "definitions": {"valence_offset_eV": "The film's valence edge less the substrate's.", "conduction_offset_eV": "The film's conduction edge less the substrate's.", "work_of_separation_J_per_m2": "The energy to part the interface into two relaxed slabs, with the film still strained.", "shortest_distance_across_A": "The shortest distance between an atom of the substrate and one of the film.", "interface_dipole_eV": "How far joining raises the film's levels against the substrate's, from where a common vacuum level puts them.", "standard_errors": "Rough allowances for tied endings, a field in a slab, charge in r²SCAN's bands or a semimetal's gap on the k-mesh. They aren't statistical, and leave out the method's own error."}, "search": ["the learned potential PET-MAD, with D3's dispersion, relaxed 32 placings of 2 pairs of endings, and has a work of separation of 0.36 J/m² for this one", "DyCl₃ ends, before relaxing and in one cell of its face, in Cl, DyCl at 1.9 Å, Cl at 2.7 Å", "CaPtF₆ ends, before relaxing and in one cell of its face, in F, F₂ at 1.1 Å, CaPt at 1.7 Å, F₂ at 2.4 Å", "the potential has no spin, and was given Y in place of Dy"], "other_endings": ["in the same DFT with DyCl₃ ending in Cl, DyCl at 1.6 Å, Cl at 2.1 Å, which ranks 0.02 J/m² behind: valence offset −1.34 eV, conduction offset −1.48 eV, dipole −1.01 eV and work of separation 0.27 J/m², with a bare ionisation energy of 8.56 eV for DyCl₃ and F–Dy nearest across (its joined cell's furthest atom, of F, moved 0.98 Å; less sure, for a rearranged bare slab)", "another pair of endings ties with the first, in this ranking or in the potential's alone, so its values could have come first"], "bonding": "shortest distance across 2.24 Å (F–Dy, the film's atom first); contacts within 1.17 times their covalent radii and 0.7 Å of both atoms' shortest: F–Dy 1.7 per nm² at 2.24–2.25 Å, Ca–Cl 1.7 per nm² at 2.73–2.99 Å", "structure": {"cell_A": [[-11.331, 0.0, 0.0], [-5.665, -10.316, 0.0], [0.0, 0.0, 53.76]], "symbols": "Cl Cl Dy Cl Cl Dy Cl Cl Cl Cl Dy Cl Cl Dy Cl Cl Cl Cl Dy Cl Cl Dy Cl Cl Cl Cl Dy Cl Cl Dy Cl Cl Cl Cl Dy Cl Cl Dy Cl Cl Cl Cl Dy Cl Cl Dy Cl Cl Cl Cl Dy Cl Cl Dy Cl Cl Cl Cl Dy Cl Cl Dy Cl Cl Cl Cl Dy Cl Cl Dy Cl Cl Cl Cl Dy Cl Cl Dy Cl Cl Cl Cl Dy Cl Cl Dy Cl Cl Cl Cl Dy Cl Cl Dy Cl Cl F F F Ca Pt F F F F F F Ca Pt F F F F F F Ca Pt F F F F F F Ca Pt F F F F F F Ca Pt F F F F F F Ca Pt F F F F F F Ca Pt F F F F F F Ca Pt F F F F F F Ca Pt F F F F F F Ca Pt F F F F F F Ca Pt F F F F F F Ca Pt F F F F F F Ca Pt F F F F F F Ca Pt F F F F F F Ca Pt F F F F F F Ca Pt F F F F F F Ca Pt F F F F F F Ca Pt F F F F F F Ca Pt F F F F F F Ca Pt F F F", "substrate_atoms": 96, "positions_from_the_learned_potential_A": [[-9.44, -2.29, 7.06], [-9.44, -5.16, 8.52], [-11.33, -3.16, 8.79], [-11.33, -7.8, 9.5], [-9.44, -2.01, 10.3], [-9.44, -6.76, 11.01], [-11.33, -4.72, 11.19], [-9.44, -9.59, 11.64], [-11.33, -7.28, 12.98], [-11.33, -1.82, 13.42], [-11.33, -10.12, 13.58], [-9.44, -4.43, 14.35], [-9.44, -9.06, 15.11], [-11.33, -3.37, 15.87], [-9.44, -1.36, 16.04], [-11.33, -6.21, 16.48], [-9.44, -3.91, 17.82], [-11.33, -8.76, 18.25], [-9.44, -6.75, 18.42], [-11.33, -1.06, 19.19], [-11.33, -5.69, 19.95], [-11.33, -10.31, 20.71], [-9.44, -8.3, 20.88], [-9.46, -2.83, 21.35], [-11.33, -0.52, 22.68], [-9.48, -5.35, 23.15], [-11.34, -3.37, 23.38], [-11.33, -8.02, 24.03], [-9.43, -2.35, 24.88], [-9.41, -7.04, 25.69], [-11.36, -5.1, 25.92], [-11.34, -8.42, 27.12], [-5.67, -2.29, 7.06], [-5.66, -5.16, 8.52], [-7.56, -3.16, 8.79], [-7.55, -7.8, 9.5], [-5.67, -2.01, 10.3], [-5.66, -6.76, 11.01], [-7.55, -4.72, 11.19], [-5.67, -9.59, 11.64], [-7.55, -7.28, 12.98], [-7.55, -1.82, 13.42], [-7.55, -10.12, 13.58], [-5.67, -4.43, 14.35], [-5.67, -9.06, 15.11], [-7.55, -3.37, 15.87], [-5.67, -1.36, 16.04], [-7.55, -6.21, 16.48], [-5.67, -3.91, 17.82], [-7.55, -8.76, 18.25], [-5.67, -6.75, 18.42], [-7.55, -1.06, 19.19], [-7.55, -5.69, 19.95], [-7.55, -10.31, 20.71], [-5.67, -8.3, 20.88], [-5.67, -2.81, 21.32], [-7.55, -0.54, 22.66], [-5.69, -5.4, 22.91], [-7.57, -3.4, 23.33], [-7.71, -8.05, 23.74], [-5.66, -2.37, 24.83], [-5.65, -7.16, 25.13], [-7.42, -5.13, 25.71], [-7.25, -8.4, 26.82], [-1.89, -2.29, 7.06], [-13.22, -5.16, 8.52], [-3.78, -3.16, 8.79], [-15.11, -7.8, 9.5], [-1.89, -2.01, 10.3], [-13.22, -6.76, 11.01], [-3.78, -4.72, 11.19], [-13.22, -9.59, 11.64], [-15.11, -7.28, 12.98], [-3.78, -1.82, 13.42], [-15.11, -10.12, 13.58], [-13.22, -4.43, 14.35], [-13.22, -9.06, 15.11], [-3.78, -3.37, 15.87], [-1.89, -1.36, 16.04], [-3.78, -6.21, 16.48], [-13.22, -3.91, 17.82], [-15.11, -8.76, 18.25], [-13.22, -6.75, 18.42], [-3.78, -1.06, 19.19], [-3.78, -5.69, 19.95], [-15.11, -10.31, 20.71], [-13.22, -8.3, 20.88], [-1.87, -2.82, 21.34], [-3.78, -0.54, 22.65], [-13.16, -5.34, 23.11], [-3.78, -3.41, 23.29], [-14.96, -7.98, 23.64], [-1.93, -2.35, 24.86], [-13.28, -7.08, 25.7], [-3.9, -5.13, 25.64], [-15.32, -8.55, 26.68], [-6.32, -4.61, 46.7], [-6.87, -7.04, 45.66], [-9.91, -6.22, 45.7], [-8.72, -8.0, 44.93], [-11.58, -5.47, 45.05], [-7.59, -4.73, 44.4], [-10.62, -3.9, 44.45], [-11.16, -6.33, 43.31], [-8.35, -7.26, 42.89], [-9.0, -4.54, 41.86], [-6.36, -3.71, 41.8], [-10.89, -5.56, 41.19], [-8.05, -8.14, 41.19], [-9.75, -7.43, 40.57], [-7.11, -6.58, 40.52], [-7.77, -3.8, 39.45], [-10.52, -4.73, 39.12], [-11.18, -7.12, 38.05], [-8.54, -6.27, 38.0], [-7.4, -8.14, 37.38], [-10.23, -5.56, 37.38], [-6.26, -4.85, 36.76], [-9.29, -4.0, 36.71], [-9.95, -6.38, 35.64], [-7.03, -7.31, 35.31], [-7.7, -4.54, 34.24], [-10.72, -3.69, 34.19], [-9.59, -5.56, 33.58], [-6.76, -8.14, 33.59], [-8.48, -7.46, 33.0], [-11.49, -6.57, 32.93], [-6.4, -3.76, 31.81], [-8.87, -5.16, 31.44], [-10.11, -7.29, 30.22], [-7.36, -6.93, 29.93], [-6.06, -8.85, 29.74], [-8.96, -5.84, 29.64], [-10.52, -4.74, 29.3], [-7.76, -4.43, 29.06], [-9.16, -6.45, 27.79], [-11.99, -4.61, 46.7], [-12.54, -7.04, 45.66], [-4.24, -6.22, 45.7], [-14.39, -8.0, 44.93], [-5.92, -5.47, 45.05], [-13.26, -4.73, 44.4], [-4.95, -3.9, 44.45], [-5.5, -6.33, 43.31], [-14.02, -7.26, 42.89], [-3.33, -4.54, 41.86], [-12.03, -3.71, 41.8], [-5.22, -5.56, 41.19], [-13.72, -8.14, 41.19], [-4.08, -7.43, 40.57], [-12.77, -6.58, 40.52], [-2.11, -3.8, 39.45], [-4.85, -4.73, 39.12], [-5.52, -7.12, 38.05], [-14.2, -6.27, 38.0], [-13.07, -8.14, 37.38], [-4.57, -5.56, 37.38], [-11.93, -4.85, 36.76], [-3.62, -4.0, 36.71], [-4.28, -6.38, 35.64], [-12.69, -7.31, 35.31], [-13.36, -4.54, 34.24], [-5.05, -3.69, 34.19], [-3.93, -5.55, 33.56], [-12.43, -8.14, 33.6], [-14.14, -7.45, 33.02], [-5.84, -6.56, 32.92], [-12.08, -3.8, 31.84], [-3.74, -5.36, 31.26], [-4.33, -7.44, 29.67], [-12.98, -6.97, 30.19], [-11.6, -8.92, 29.87], [-14.47, -5.91, 29.52], [-4.66, -4.83, 28.86], [-13.31, -4.38, 29.34], [-13.69, -6.4, 27.76], [-6.32, -9.77, 46.7], [-1.21, -1.88, 45.66], [-4.24, -1.06, 45.7], [-3.06, -2.84, 44.93], [-5.92, -0.31, 45.05], [-7.59, -9.89, 44.4], [-10.62, -9.06, 44.45], [-5.5, -1.17, 43.31], [-2.68, -2.1, 42.89], [-9.0, -9.7, 41.86], [-6.36, -8.86, 41.8], [-5.22, -0.4, 41.19], [-2.39, -2.98, 41.19], [-4.08, -2.27, 40.57], [-1.44, -1.42, 40.52], [-7.77, -8.96, 39.45], [-10.52, -9.89, 39.12], [-5.52, -1.96, 38.05], [-2.87, -1.11, 38.0], [-1.74, -2.98, 37.38], [-4.57, -0.4, 37.38], [-6.26, -10.01, 36.76], [-9.29, -9.16, 36.71], [-4.28, -1.22, 35.64], [-1.36, -2.15, 35.31], [-7.7, -9.7, 34.24], [-10.72, -8.84, 34.19], [-3.93, -0.38, 33.59], [-12.41, -2.98, 33.58], [-2.78, -2.24, 32.99], [-5.8, -1.4, 32.97], [-6.47, -9.0, 31.88], [-9.82, -10.2, 31.24], [-3.97, -2.57, 30.45], [-1.5, -1.03, 30.73], [-11.76, -2.88, 29.81], [-3.22, -0.89, 29.82], [-4.95, -0.73, 28.91], [-8.21, -9.49, 29.21], [-2.22, -1.83, 28.45], [-11.99, -9.77, 46.7], [-6.87, -1.88, 45.66], [-9.91, -1.06, 45.7], [-8.72, -2.84, 44.93], [-0.25, -0.31, 45.05], [-13.26, -9.89, 44.4], [-16.28, -9.06, 44.45], [-11.16, -1.17, 43.31], [-8.35, -2.1, 42.89], [-14.66, -9.7, 41.86], [-12.03, -8.86, 41.8], [-10.89, -0.4, 41.19], [-8.05, -2.98, 41.19], [-9.75, -2.27, 40.57], [-7.11, -1.42, 40.52], [-13.44, -8.96, 39.45], [-16.18, -9.89, 39.12], [-11.18, -1.96, 38.05], [-8.54, -1.11, 38.0], [-7.4, -2.98, 37.38], [-10.23, -0.4, 37.38], [-11.93, -10.01, 36.76], [-14.95, -9.16, 36.71], [-9.95, -1.22, 35.64], [-7.03, -2.15, 35.31], [-13.36, -9.7, 34.24], [-5.05, -8.84, 34.19], [-9.59, -0.37, 33.56], [-6.74, -2.97, 33.58], [-8.44, -2.23, 32.99], [-11.46, -1.41, 32.95], [-12.2, -9.09, 31.93], [-15.29, -10.1, 31.24], [-9.63, -2.42, 30.5], [-7.08, -1.11, 30.64], [-6.08, -3.07, 29.68], [-8.79, -0.82, 29.78], [-10.58, -0.55, 28.95], [-13.62, -9.53, 29.05], [-7.91, -1.86, 28.39]], "relaxed_positions_A": [[-9.44, -2.29, 7.06], [-9.44, -5.16, 8.52], [-11.33, -3.16, 8.79], [-11.33, -7.8, 9.5], [-9.44, -2.01, 10.3], [-9.44, -6.76, 11.01], [-11.33, -4.72, 11.19], [-9.44, -9.59, 11.64], [-11.33, -7.28, 12.98], [-11.33, -1.82, 13.42], [-11.33, -10.12, 13.58], [-9.44, -4.43, 14.35], [-9.44, -9.06, 15.11], [-11.33, -3.37, 15.87], [-9.44, -1.36, 16.04], [-11.33, -6.21, 16.48], [-9.44, -3.91, 17.82], [-11.33, -8.76, 18.25], [-9.44, -6.75, 18.42], [-11.33, -1.06, 19.19], [-11.33, -5.69, 19.95], [-11.33, -10.31, 20.71], [-9.44, -8.3, 20.88], [-9.47, -2.83, 21.36], [-11.34, -0.52, 22.69], [-9.51, -5.32, 23.2], [-11.35, -3.32, 23.35], [-11.37, -7.96, 24.0], [-9.44, -2.33, 24.89], [-9.45, -6.96, 25.61], [-11.38, -5.04, 25.94], [-11.38, -8.36, 27.06], [-5.67, -2.29, 7.06], [-5.66, -5.16, 8.52], [-7.56, -3.16, 8.79], [-7.55, -7.8, 9.5], [-5.67, -2.01, 10.3], [-5.66, -6.76, 11.01], [-7.55, -4.72, 11.19], [-5.67, -9.59, 11.64], [-7.55, -7.28, 12.98], [-7.55, -1.82, 13.42], [-7.55, -10.12, 13.58], [-5.67, -4.43, 14.35], [-5.67, -9.06, 15.11], [-7.55, -3.37, 15.87], [-5.67, -1.36, 16.04], [-7.55, -6.21, 16.48], [-5.67, -3.91, 17.82], [-7.55, -8.76, 18.25], [-5.67, -6.75, 18.42], [-7.55, -1.06, 19.19], [-7.55, -5.69, 19.95], [-7.55, -10.31, 20.71], [-5.67, -8.3, 20.88], [-5.68, -2.8, 21.33], [-7.56, -0.54, 22.67], [-5.7, -5.37, 22.95], [-7.58, -3.35, 23.3], [-7.73, -8.01, 23.75], [-5.68, -2.33, 24.84], [-5.69, -7.1, 25.14], [-7.45, -5.08, 25.74], [-7.32, -8.34, 26.84], [-1.89, -2.29, 7.06], [-13.22, -5.16, 8.52], [-3.78, -3.16, 8.79], [-15.11, -7.8, 9.5], [-1.89, -2.01, 10.3], [-13.22, -6.76, 11.01], [-3.78, -4.72, 11.19], [-13.22, -9.59, 11.64], [-15.11, -7.28, 12.98], [-3.78, -1.82, 13.42], [-15.11, -10.12, 13.58], [-13.22, -4.43, 14.35], [-13.22, -9.06, 15.11], [-3.78, -3.37, 15.87], [-1.89, -1.36, 16.04], [-3.78, -6.21, 16.48], [-13.22, -3.91, 17.82], [-15.11, -8.76, 18.25], [-13.22, -6.75, 18.42], [-3.78, -1.06, 19.19], [-3.78, -5.69, 19.95], [-15.11, -10.31, 20.71], [-13.22, -8.3, 20.88], [-1.88, -2.82, 21.36], [-3.79, -0.54, 22.67], [-13.21, -5.32, 23.18], [-3.79, -3.36, 23.29], [-14.98, -8.01, 23.75], [-1.94, -2.32, 24.88], [-13.32, -6.98, 25.64], [-3.94, -5.07, 25.71], [-15.42, -8.39, 26.84], [-6.27, -4.67, 46.59], [-6.82, -7.1, 45.55], [-9.86, -6.27, 45.59], [-8.67, -8.06, 44.82], [-11.53, -5.52, 44.94], [-7.54, -4.79, 44.29], [-10.57, -3.95, 44.35], [-11.11, -6.38, 43.21], [-8.3, -7.31, 42.79], [-8.95, -4.59, 41.75], [-6.31, -3.76, 41.7], [-10.84, -5.61, 41.08], [-8.0, -8.19, 41.08], [-9.7, -7.49, 40.46], [-7.06, -6.63, 40.41], [-7.72, -3.86, 39.34], [-10.46, -4.79, 39.01], [-11.13, -7.17, 37.94], [-8.49, -6.32, 37.89], [-7.35, -8.19, 37.27], [-10.18, -5.61, 37.27], [-6.21, -4.91, 36.65], [-9.24, -4.05, 36.6], [-9.9, -6.44, 35.53], [-6.98, -7.37, 35.2], [-7.65, -4.59, 34.13], [-10.67, -3.74, 34.08], [-9.54, -5.61, 33.46], [-6.7, -8.19, 33.47], [-8.42, -7.5, 32.88], [-11.45, -6.62, 32.84], [-6.35, -3.81, 31.72], [-8.79, -5.12, 31.39], [-10.0, -7.27, 30.25], [-7.29, -6.8, 29.83], [-5.98, -8.65, 29.5], [-8.94, -5.79, 29.59], [-10.56, -4.76, 29.34], [-7.83, -4.34, 28.96], [-9.22, -6.4, 27.76], [-11.93, -4.67, 46.59], [-12.49, -7.1, 45.55], [-4.19, -6.27, 45.59], [-14.34, -8.06, 44.82], [-5.87, -5.52, 44.94], [-13.21, -4.79, 44.29], [-4.9, -3.95, 44.35], [-5.45, -6.38, 43.21], [-13.96, -7.31, 42.79], [-3.28, -4.59, 41.75], [-11.97, -3.76, 41.7], [-5.17, -5.61, 41.08], [-13.67, -8.19, 41.08], [-4.03, -7.49, 40.46], [-12.72, -6.63, 40.41], [-2.05, -3.86, 39.34], [-4.8, -4.79, 39.01], [-5.47, -7.17, 37.94], [-14.15, -6.32, 37.89], [-13.02, -8.19, 37.27], [-4.52, -5.61, 37.27], [-11.88, -4.91, 36.65], [-3.57, -4.05, 36.6], [-4.23, -6.44, 35.53], [-12.64, -7.37, 35.2], [-13.31, -4.59, 34.13], [-5.0, -3.74, 34.08], [-3.88, -5.6, 33.46], [-12.38, -8.19, 33.49], [-14.09, -7.49, 32.91], [-5.79, -6.61, 32.82], [-12.04, -3.83, 31.74], [-3.62, -5.22, 31.26], [-4.18, -7.4, 29.85], [-12.86, -6.82, 30.19], [-11.56, -8.78, 29.75], [-14.39, -5.84, 29.52], [-4.64, -4.86, 28.89], [-13.33, -4.26, 29.22], [-13.65, -6.38, 27.78], [-6.27, -9.82, 46.59], [-1.16, -1.94, 45.55], [-4.19, -1.11, 45.59], [-3.01, -2.9, 44.82], [-5.87, -0.37, 44.94], [-7.54, -9.94, 44.29], [-10.57, -9.11, 44.35], [-5.45, -1.22, 43.21], [-2.63, -2.15, 42.79], [-8.95, -9.75, 41.75], [-6.31, -8.92, 41.7], [-5.17, -0.46, 41.08], [-2.34, -3.03, 41.08], [-4.03, -2.33, 40.46], [-1.39, -1.48, 40.41], [-7.72, -9.02, 39.34], [-10.46, -9.95, 39.01], [-5.47, -2.01, 37.94], [-2.82, -1.16, 37.89], [-1.69, -3.03, 37.27], [-4.52, -0.46, 37.27], [-6.21, -10.06, 36.65], [-9.24, -9.21, 36.6], [-4.23, -1.28, 35.53], [-1.31, -2.21, 35.2], [-7.65, -9.75, 34.13], [-10.67, -8.9, 34.08], [-3.87, -0.43, 33.49], [-12.36, -3.03, 33.48], [-2.75, -2.31, 32.92], [-5.75, -1.45, 32.87], [-6.41, -8.99, 31.72], [-9.77, -10.17, 31.26], [-4.03, -2.5, 30.36], [-1.53, -1.15, 30.76], [-11.73, -2.83, 29.68], [-3.19, -0.83, 29.82], [-4.88, -0.51, 28.89], [-8.09, -9.46, 29.32], [-2.22, -1.73, 28.42], [-11.93, -9.82, 46.59], [-6.82, -1.94, 45.55], [-9.86, -1.11, 45.59], [-8.67, -2.9, 44.82], [-0.2, -0.37, 44.94], [-13.21, -9.94, 44.29], [-16.23, -9.11, 44.35], [-11.11, -1.22, 43.21], [-8.3, -2.15, 42.79], [-14.61, -9.75, 41.75], [-11.97, -8.92, 41.7], [-10.84, -0.46, 41.08], [-8.0, -3.03, 41.08], [-9.7, -2.33, 40.46], [-7.06, -1.48, 40.41], [-13.38, -9.02, 39.34], [-16.13, -9.95, 39.01], [-11.13, -2.01, 37.94], [-8.49, -1.16, 37.89], [-7.35, -3.03, 37.27], [-10.18, -0.46, 37.27], [-11.88, -10.06, 36.65], [-14.9, -9.21, 36.6], [-9.9, -1.28, 35.53], [-6.98, -2.21, 35.2], [-13.31, -9.75, 34.13], [-5.0, -8.9, 34.08], [-9.53, -0.43, 33.47], [-6.69, -3.03, 33.47], [-8.39, -2.29, 32.89], [-11.41, -1.46, 32.86], [-12.18, -9.12, 31.81], [-15.15, -10.11, 31.28], [-9.62, -2.41, 30.43], [-7.05, -1.2, 30.56], [-6.08, -3.09, 29.57], [-8.76, -0.81, 29.77], [-10.56, -0.46, 29.01], [-13.58, -9.51, 29.1], [-7.97, -1.8, 28.32]], "largest_force_eV_per_A": 0.046}, "notes_on_the_results": {"warnings": ["Alone, the slab of CaPtF₆ has rearranged, moving an atom of F by 1.5 Å. Its bare levels are that slab's, and the work is measured against it."]}, "run_times": ["structure search with the learned potential PET-MAD and D3 (256 atoms): 671 s on 16 vCPUs (Intel Xeon).", "r²SCAN+rVV10 potentials and edges of a bulk crystal in our DFT code, 2 runs (8 atoms): 7 to 10 s each on 16 vCPUs (AMD EPYC, Intel Xeon).", "HSE06 band edges of a bulk crystal in our DFT code (8 atoms): 21 s on 16 vCPUs (AMD EPYC).", "HSE06 band edges of a bulk crystal in our DFT code (8 atoms): 7 s on 16 vCPUs (AMD EPYC).", "r²SCAN+rVV10 relaxation of a slab in our DFT code, 5 runs (96 to 256 atoms): 91 to 3,731 s each on 16 vCPUs (Intel Xeon).", "r²SCAN+rVV10 single point of a slab in our DFT code, 5 runs (96 to 256 atoms): 47 to 505 s each on 16 vCPUs (Intel Xeon)."]}